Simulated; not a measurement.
{"property": "how strain changes a point defect's energies", "host": "polar Hf0.5Zr0.5O2 with its cations ordered", "formula": "HfZrO4", "defect": "Al on a site of Zr paired with Ti on a site of Hf", "symbol": "Al_Zr–Ti_Hf", "method": "Plane-wave PAW DFT, in a supercell of 144 sites with one k-point away from Γ, Gaussian smearing of 0.01 eV and no symmetry, at 0 K and without vibrations, dispersion or spin–orbit coupling. Each charge starts from its own lowest site, structure and spin, which a search of many sites, rebonded shapes and random moves had found in r²SCAN and HSE06, without strain and with an older build. HSE06 relaxed the atoms to 0.005 eV/Å without strain, and to 0.01 at each strain of the series. DD-r²SCAN and r²SCAN each moved the atoms again, without strain. Each method has its own lattice and elastic constants, and its cutoff's middle is 510 eV in HSE06, 570 eV in DD-r²SCAN and 570 eV in r²SCAN. DD-r²SCAN is a dielectric-dependent global hybrid on r²SCAN, whose 20.5% of exact exchange is the inverse of r²SCAN's optical permittivity. Each relaxed cell was searched for lower electronic states, with an open shell's net spin held. A strained one starts from the unstrained structure and magnetic order, so another form may come lower under strain. Dipoles come from the stress less the perfect supercell's, averaged over the defect's own symmetry. Charged formation energies have Kumagai and Oba's correction, with r²SCAN's static permittivity and its slope in the strain. Their dipoles take the band edge's own slope, in place of the program's estimated offset.", "known_error": "Against measurements, and as a share of their mean size, HSE06 missed the volumes of 12 dopants in Si, Ge, GaAs and diamond by 20% on average, the pressure shifts of 16 levels in Si, Ge, GaAs and InP by 19%, and the traceless dipoles of 6 defects in Si and diamond by 26%, with every clear sign right. Most of those levels' shifts are largely the band's own. No other host was checked, and so no oxide or nitride.", "definitions": "Strain and stress are positive in tension. The conventional cell's a lies along x and its b in the plane of x and y, and tensors are listed as xx, yy, zz, yz, xz and xy. The elastic dipole is minus the formation energy's slope in the strain, with the atoms' chemical potentials fixed. The relaxation volume is that energy's slope in the pressure, where 1 Å³ is 6.24 meV/GPa. It's the crystal's change of volume at a fixed number of sites. An atom's listed neighbours are only its nearest, and may leave out bonds that are over about a tenth longer. A charged defect's values depend on where its electrons go, and have the Fermi level tied to the valence band's top unless they name the conduction band. Where a strain splits either edge, dipoles and slopes take its mean, while the series takes the highest valence state and the lowest conduction one. Under biaxial strain the crystal is a film on the named plane with a free face, and under uniaxial stress a bar along the named direction with free sides, both by linear elasticity. The values hold only for the printed form and its copies under the host's symmetry. Any form on an unlike site or along an unlike bond wasn't strained, though it can lie close in energy and have slopes of the other sign.", "notes": ["At the charge -3: In the search this pair lay above its separated parts at every Fermi level, so it isn't bound, and would last only while they can't move.", "By the search it can also take the charge 0, +1 and +2, at which it wasn't strained.", "All the methods share a supercell and k-point that needn't have the host's symmetry. Where an unpaired electron has nearly equal orbitals to choose from, that can pick one or turn the dipole.", "At a volume change of -1.5% in HSE06, the charge -2 may have changed its form, as its energy is 17 meV lower than the stresses account for.", "At a biaxial strain of -1% in HSE06, the charge -2 may have changed its form, as its energy is 23 meV lower than the stresses account for.", "At some strains the program doubted the state or energy of the charge -2 (changed_orbitals)."], "host_crystal": {"space_group": "Pc", "a_b_c_Å": {"HSE06": [5.256, 5.046, 5.072], "DD-r²SCAN": [5.242, 5.034, 5.059], "r²SCAN": [5.265, 5.051, 5.078]}, "β_in_HSE06_degrees": 90.2, "volume_per_atom_Å3": {"HSE06": 11.21, "DD-r²SCAN": 11.13, "r²SCAN": 11.25}, "bulk_modulus_GPa": {"HSE06": 215, "DD-r²SCAN": 227, "r²SCAN": 214}, "elastic_constants_in_HSE06_GPa": {"C11": 370, "C12": 141, "C13": 105, "C22": 415, "C23": 132, "C25": 3, "C33": 406, "C35": 3, "C44": 95, "C46": -2, "C55": 88, "C66": 130}, "band_gap_eV": {"HSE06": 5.63, "DD-r²SCAN": 6.36, "r²SCAN": 4.47}, "gap_under_pressure_meV_per_GPa": {"HSE06": 10.9, "DD-r²SCAN": 13.5, "r²SCAN": 13.0}, "dipole_to_add_per_unit_charge_for_the_conduction_band_in_HSE06_eV": [-0.3, 3.6, 4.3, 0.0, 0.6, 0.0]}, "states": [{"charge": -1, "net_spin_μB": 0, "structure_in_HSE06": {"point_group_within_0.1_Å": "1", "in_words": "One Al has 6 O at 1.90 to 2.11 Å, and lies 0.28 Å from a site of Zr, which in the perfect crystal has 7 neighbours at a mean 2.16 Å. One Ti has 5 O at 1.88 to 2.06 Å and 1 O at 2.23 Å, and lies 0.16 Å from a site of Hf, which in the perfect crystal has 7 neighbours at a mean 2.15 Å. The host's other largest moves are O by 0.44 Å.", "nearest_atoms_Å": ["Al -1.63 -0.03 1.31", "Ti 1.64 0.03 -1.31", "O 0.68 -1.40 -2.05", "O 0.44 1.20 -0.43", "O -0.62 -1.44 0.50", "O -2.03 -0.93 2.94", "O 2.07 -0.89 0.34", "O -3.19 -0.92 0.48", "O -0.18 1.00 2.21", "O -2.30 1.28 -0.06", "O 2.48 1.37 -2.59", "O 3.27 -0.93 -2.11", "O -2.73 1.39 2.41", "O 2.89 1.41 -0.10"]}, "Bader_charges_and_volumes_in_HSE06": "Al +2.59 e and 3.6 Å³; Ti +2.43 e and 7.0 Å³; the perfect host's Hf +2.78 e and 9.7 Å³; the perfect host's O -1.38 e and 11.9 Å³; the perfect host's Zr +2.74 e and 9.8 Å³", "elastic_dipole_eV": {"HSE06": [-1.0, -11.5, -6.8, -5.9, -1.9, 1.8], "DD-r²SCAN": [-2.7, -12.3, -7.4, -6.1, -2.4, 2.0], "r²SCAN": [-2.2, -11.2, -7.0, -5.6, -2.3, 2.1]}, "relaxation_volume_Å3": {"HSE06": -4.4, "DD-r²SCAN": -5.0, "r²SCAN": -4.8}, "relaxation_volume_with_the_Fermi_level_at_the_conduction_band_Å3": {"HSE06": -6.1, "DD-r²SCAN": -7.2, "r²SCAN": -6.9}, "slopes_of_the_formation_energy": {"meV_per_%_of_biaxial_strain": {"(0 0 1)": {"HSE06": 85, "DD-r²SCAN": 106, "r²SCAN": 92}}, "meV_per_%_of_strain_under_uniaxial_stress": {"[1 0 0]": {"HSE06": -34, "DD-r²SCAN": -22, "r²SCAN": -23}}}}, {"charge": -2, "net_spin_μB": 1, "structure_in_HSE06": {"point_group_within_0.04_Å": "1", "in_words": "One Al has 6 O at 1.91 to 2.13 Å, and lies 0.27 Å from a site of Zr, which in the perfect crystal has 7 neighbours at a mean 2.16 Å. One Ti has 6 O at 2.02 to 2.19 Å, and lies 0.16 Å from a site of Hf, which in the perfect crystal has 7 neighbours at a mean 2.15 Å. The host's other largest moves are O by 0.39 Å and O by 0.35 Å. The largest moments, in μB, are 0.87 on Ti.", "nearest_atoms_Å": ["Ti 1.63 0.02 1.24", "Al -1.63 -0.02 -1.24", "O -0.31 1.09 -0.41", "O -0.61 -1.43 -2.06", "O -2.02 -0.93 0.40", "O -3.19 -0.93 -2.06", "O 0.63 -1.59 0.52", "O 2.05 -0.95 2.96", "O -2.35 1.31 -2.60", "O 2.51 1.38 -0.06", "O 0.13 1.04 2.30", "O 3.24 -1.03 0.34", "O -2.79 1.38 -0.11", "O 2.78 1.43 2.45", "O 0.36 1.27 -2.85"]}, "Bader_charges_and_volumes_in_HSE06": "Al +2.59 e and 3.5 Å³; Ti +2.10 e and 8.4 Å³", "elastic_dipole_eV": {"HSE06": [0.6, -2.9, -0.4, -4.8, -3.1, -0.4], "DD-r²SCAN": [-0.5, -3.5, -0.6, -5.4, -3.5, -0.2], "r²SCAN": [0.0, -3.3, -0.5, -4.9, -3.3, -0.2]}, "relaxation_volume_Å3": {"HSE06": -0.5, "DD-r²SCAN": -1.0, "r²SCAN": -0.8}, "relaxation_volume_with_the_Fermi_level_at_the_conduction_band_Å3": {"HSE06": -4.0, "DD-r²SCAN": -5.3, "r²SCAN": -5.0}, "slopes_of_the_formation_energy": {"meV_per_%_of_biaxial_strain": {"(0 0 1)": {"HSE06": 20, "DD-r²SCAN": 36, "r²SCAN": 30}}, "meV_per_%_of_strain_under_uniaxial_stress": {"[1 0 0]": {"HSE06": -15, "DD-r²SCAN": -6, "r²SCAN": -10}}}}, {"charge": -3, "net_spin_μB": 2, "structure_in_HSE06": {"point_group_within_0.04_Å": "1", "in_words": "One Al has 6 O at 1.91 to 2.11 Å, and lies 0.27 Å from a site of Zr, which in the perfect crystal has 7 neighbours at a mean 2.16 Å. One Ti has 6 O at 2.11 to 2.26 Å, and lies on a site of Hf, which in the perfect crystal has 7 neighbours at a mean 2.15 Å. The host's other largest moves are O by 0.34 Å and O by 0.34 Å. The largest moments, in μB, are 1.58 on Ti.", "nearest_atoms_Å": ["Ti 1.60 0.04 1.21", "Al -1.60 -0.04 -1.21", "O -0.59 -1.44 -2.06", "O -2.00 -0.96 0.42", "O -0.24 1.05 -0.37", "O -3.16 -0.95 -2.04", "O -2.32 1.29 -2.59", "O 0.62 -1.69 0.51", "O -2.74 1.35 -0.11", "O 0.07 1.03 2.38", "O 2.08 -0.95 3.08", "O 3.28 -1.06 0.30", "O 2.68 1.46 -0.13", "O 2.79 1.48 2.48", "O 0.39 1.24 -2.83"]}, "Bader_charges_and_volumes_in_HSE06": "Al +2.59 e and 3.5 Å³; Ti +1.67 e and 10.2 Å³", "elastic_dipole_eV": {"HSE06": [1.6, 3.6, 6.4, -4.0, -5.0, 0.6], "DD-r²SCAN": [1.3, 3.9, 6.9, -4.2, -5.3, 0.9], "r²SCAN": [0.7, 2.4, 5.8, -4.3, -5.1, 0.6]}, "relaxation_volume_Å3": {"HSE06": 2.9, "DD-r²SCAN": 2.9, "r²SCAN": 2.3}, "relaxation_volume_with_the_Fermi_level_at_the_conduction_band_Å3": {"HSE06": -2.3, "DD-r²SCAN": -3.6, "r²SCAN": -4.0}, "slopes_of_the_formation_energy": {"meV_per_%_of_biaxial_strain": {"(0 0 1)": {"HSE06": -16, "DD-r²SCAN": -10, "r²SCAN": 4}}, "meV_per_%_of_strain_under_uniaxial_stress": {"[1 0 0]": {"HSE06": 5, "DD-r²SCAN": 12, "r²SCAN": 12}}}}], "levels": [{"transition": "(-1/-2)", "notes": ["These charges' lowest forms are different centres, on unlike sites, along unlike axes or with their parts exchanged. So this level and its shifts hold only if the defect can move from one to the other."], "above_the_valence_band_eV": {"HSE06": 3.98, "DD-r²SCAN": 4.29, "r²SCAN": 3.52}, "growth_of_its_distance_from_the_valence_band_meV_per_GPa": {"HSE06": 24, "DD-r²SCAN": 25, "r²SCAN": 25}, "growth_of_its_distance_from_the_conduction_band_meV_per_GPa": {"HSE06": -13, "DD-r²SCAN": -12, "r²SCAN": -12}}, {"transition": "(-2/-3)", "above_the_valence_band_eV": {"HSE06": 5.22, "DD-r²SCAN": 5.55, "r²SCAN": 4.33}, "growth_of_its_distance_from_the_valence_band_meV_per_GPa": {"HSE06": 21, "DD-r²SCAN": 24, "r²SCAN": 19}, "growth_of_its_distance_from_the_conduction_band_meV_per_GPa": {"HSE06": -10, "DD-r²SCAN": -11, "r²SCAN": -6}}], "agreement_of_the_methods": "Each of the defect's volumes and slopes has 3 methods. Of the 16 that aren't close to zero, they differ on the sign of 1 (the biaxial slope for the charge -3 on (0 0 1)), and their range is a median 30% of the largest size. They agree on the order of the charges' volumes.", "series_in_HSE06": {"hydrostatic_pressure": {"volume_change_%": [-1.5, 0.0, 1.5], "pressure_GPa": [3.38, 0.0, -3.06], "band_gap_eV": [5.668, 5.627, 5.598], "charge_-1": {"change_in_formation_energy_meV": [-108, 0, 73], "mean_distance_from_Al_to_its_6_nearest_O_Å": [1.978, 1.985, 1.99], "mean_distance_from_Ti_to_its_5_nearest_O_Å": [1.961, 1.958, 1.959]}, "charge_-2": {"change_in_formation_energy_meV": [-46, 0, 1], "mean_distance_from_Al_to_its_6_nearest_O_Å": [1.979, 1.983, 1.987], "mean_distance_from_Ti_to_its_6_nearest_O_Å": [2.093, 2.089, 2.093]}, "charge_-3": {"change_in_formation_energy_meV": [54, 0, -61], "mean_distance_from_Al_to_its_6_nearest_O_Å": [1.979, 1.984, 1.989], "mean_distance_from_Ti_to_its_6_nearest_O_Å": [2.182, 2.191, 2.201]}, "(-1/-2)_between_different_centres_above_the_valence_band_eV": [4.039, 3.978, 3.906], "(-2/-3)_above_the_valence_band_eV": [5.322, 5.221, 5.159]}, "biaxial_strain_on_(0 0 1)": {"strain_%": [-2.0, -1.0, 0.0, 1.0, 2.0], "stress_GPa": [-10.21, -4.89, 0.0, 4.36, 8.01], "volume_change_per_unit_strain": 1.42, "band_gap_eV": [5.648, 5.638, 5.627, 5.625, 5.643], "rise_of_the_valence_top_beyond_its_mean_slope_meV": [0, -1, 0, -4, -19], "charge_-1": {"change_in_formation_energy_meV": [-319, -122, 0, 53, 38], "mean_distance_from_Al_to_its_6_nearest_O_Å": [1.977, 1.98, 1.985, 1.99, 1.995], "mean_distance_from_Ti_to_its_5_nearest_O_Å": [1.971, 1.962, 1.958, 1.958, 1.959]}, "charge_-2": {"change_in_formation_energy_meV": [-221, -83, 0, -3, -56], "mean_distance_from_Al_to_its_6_nearest_O_Å": [1.981, 1.98, 1.983, 1.987, 1.991], "mean_distance_from_Ti_to_its_6_nearest_O_Å": [2.091, 2.093, 2.089, 2.094, 2.098]}, "charge_-3": {"change_in_formation_energy_meV": [-84, -10, 0, -34, -101], "mean_distance_from_Al_to_its_6_nearest_O_Å": [1.983, 1.98, 1.984, 1.988, 1.993], "mean_distance_from_Ti_to_its_6_nearest_O_Å": [2.175, 2.182, 2.191, 2.201, 2.209]}, "(-1/-2)_between_different_centres_above_the_valence_band_eV": [4.076, 4.017, 3.978, 3.922, 3.884], "(-2/-3)_above_the_valence_band_eV": [5.358, 5.294, 5.221, 5.19, 5.176]}, "uniaxial_stress_along_[1 0 0]": {"strain_%": [-1.0, 0.0, 1.0], "stress_GPa": [-3.24, 0.0, 2.98], "volume_change_per_unit_strain": 0.55, "band_gap_eV": [5.607, 5.627, 5.648], "charge_-1": {"change_in_formation_energy_meV": [18, 0, -51], "mean_distance_from_Al_to_its_6_nearest_O_Å": [1.986, 1.985, 1.982], "mean_distance_from_Ti_to_its_5_nearest_O_Å": [1.963, 1.958, 1.955]}, "charge_-2": {"change_in_formation_energy_meV": [-0.0, 0, -30], "mean_distance_from_Al_to_its_6_nearest_O_Å": [1.985, 1.983, 1.979], "mean_distance_from_Ti_to_its_6_nearest_O_Å": [2.091, 2.089, 2.087]}, "charge_-3": {"change_in_formation_energy_meV": [-18, 0, -9], "mean_distance_from_Al_to_its_6_nearest_O_Å": [1.987, 1.984, 1.981], "mean_distance_from_Ti_to_its_6_nearest_O_Å": [2.191, 2.191, 2.192]}, "(-1/-2)_between_different_centres_above_the_valence_band_eV": [3.96, 3.978, 3.999], "(-2/-3)_above_the_valence_band_eV": [5.204, 5.221, 5.242]}}, "run_times": ["HSE06 relaxation and search for lower states of the perfect supercell, in the DFT code (144 atoms): 38 s on one H100.", "HSE06 relaxation and search for lower states, in the DFT code, 4 runs (144 atoms): 45 to 64 s each on one H100.", "HSE06 relaxations and searches for lower states under strain of the perfect supercell, in the DFT code, 2 runs (144 atoms): 71 to 140 s each on one H200.", "HSE06 relaxations and searches for lower states under strain of the perfect supercell, in the DFT code (144 atoms): 72 s on one H100.", "HSE06 relaxations and searches for lower states under strain, in the DFT code, 3 runs (144 atoms): 260 to 417 s each on one H100.", "DD-r²SCAN relaxation and search for lower states of the perfect supercell, in the DFT code (144 atoms): 51 s on one H100.", "DD-r²SCAN relaxation and search for lower states, in the DFT code, 3 runs (144 atoms): 55 to 79 s each on one H100.", "r²SCAN relaxation and search for lower states of the perfect supercell, in the DFT code (144 atoms): 185 s on 8 vCPUs (AMD EPYC).", "r²SCAN relaxation and search for lower states, in the DFT code, 3 runs (144 atoms): 350 to 739 s each on 8 vCPUs (AMD EPYC 9755, Intel Xeon)."]}